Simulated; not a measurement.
{"film": "amorphous In–Ga–Zn oxide (In:Ga:Zn = 2:1:3)", "defect": "an added H₂ molecule", "series": "H₂ molecules in amorphous In–Ga–Zn oxide (In:Ga:Zn = 2:1:3), from site to site", "method": "Plane-wave PAW DFT in our DFT code, at the one k-point (¼, ¼, ¼) and at the film's own fixed lattice. r²SCAN found the structures, with the middle of a smooth cutoff at 330 eV in the searches and then at 540 eV. HSE06, DD-PBE0 and HISS are single points at those structures, at 510 eV. DD-PBE0 has 1/ε∞ = 0.26 of exact exchange, by the film's calculated ε∞, and HISS is a double range-separated hybrid. An even number of electrons was relaxed without spin, and then tested for a lower magnetic state in r²SCAN, but in the hybrids only at saddles with a narrow gap. \"HSE06, relaxed\" is no single point, but has each structure converged again in HSE06. At each charge DFT relaxed starting structures about the site, and for a full shell that stayed there a learned potential proposed more. The lowest form at the site was taken, which needn't be the lowest in the cell. Where hops were searched, it then settled, step by step, into any lower minimum that it reaches with its electrons kept, either over less than 0.2 eV or, if that minimum is no hop away, by a way no higher than its lowest hop. Values are for the settled form unless they say otherwise. Only intact H₂ was searched, and a split pair may lie lower. Its turning is treated as a harmonic vibration, which is crude in a wide void. A hop moves an O or H by over 1.5 Å to another site, or changes what an H is bonded to. It keeps any trapped electrons at every minimum and saddle on its way, and in r²SCAN has a barrier back of at least 0.15 eV. Its barrier is r²SCAN's highest saddle over the start, with no zero-point energy or correction for images. Where it has several, those within 0.1 eV of that one were tested too, and some lower ones, as where its prefactor is large. Its rate adds the waiting time over any of them that lengthens the wait by a quarter or more in some method. An untested one may still be the slowest. A rate is along that one way, and counts no time in any minimum but the start. A hop's end may fall further. A single hop may be undone, so these aren't the activation energies of diffusion. Climbing-image nudged elastic bands (NEBs) ran towards the likeliest neighbouring minima. A saddle was sought at each hump, and any that converged was relaxed down both sides, until saddles, or NEBs with no hump, joined the two ends, or a few rounds had run. The lowest hops found are given, with each sort of end in turn. Rates are from harmonic transition-state theory with quantum modes and no thermal expansion, times Skodje and Truhlar's tunnelling factor for a parabolic barrier. A prefactor is one saddle's rate divided by exp(−barrier/kT), so it includes the zero-point energy, which the barrier leaves out. Every method's rate has r²SCAN's prefactor, in which any other mode within 15 cm⁻¹ of zero counts as 15. The modes are the whole cell's, at the lower cutoff. Structures and charges are r²SCAN's. In, Ga and Zn count as bonded to O within 2.65, 2.35 and 2.5 Å, and to H within 2.45, 2.2 and 2.25. A bond to O is broken or made if it passes that by 0.15 Å on both sides. Coordinates are in Å from the O, the vacant site, the H or the middle of two H.", "film's_making": "The film is modelled by 7 cubic, periodic and stoichiometric cells of 162 atoms, with no surface and no hydrogen of their own. A learned potential cooled each from a melt, at 10 K/ps from 1,900 to 700 K, at no pressure. 3 more of this film's cells were dropped for beginning to crystallise. r²SCAN relaxed the cells to zero pressure, though a cube keeps a shear stress of about 1 GPa, and aged them: it put a vacancy (neutral, and +2) or a proton at each O, or a hydride beside each metal atom, relaxed, undid that and relaxed again, and kept any form that was over 0.04 eV lower with no O–O or metal–metal bond. A wider search can still find lower ones. A sputtered or ALD film isn't made so, and its structure may differ.", "known_errors": "At 34 sites r²SCAN's search was repeated with twice the effort and another seed. Of their 50 lowest barriers, 37 stayed within 0.05 eV. The rest moved by a median of 24%, and three several-fold, mostly as the defect began in another form. At the full cutoff and with opposite finite differences, 12 hops' r²SCAN prefactors moved by 0.08 of a decade (root mean square; 20%), but the harmonic approximation itself wasn't tested. Converged again in cells eight times as large, in r²SCAN at the lower cutoff, 61 barriers moved by 0.10 eV (root mean square; 12% of their mean), and most where the defect rearranges the film widely. Nine more had saddles whose filled level lay over r²SCAN's conduction edge or within 0.3 eV of it, and at least four of those ionised. Even with their electrons kept at the defect, the nine fell by 25% on average (17% in HSE06 at those structures), and two by over 75%. At the same structures, 31 r²SCAN barriers differed in VASP by 0.05 eV (root mean square; 6%). Against the RPA at the same structures, 36 barriers of defects with H were on average 12% lower in r²SCAN, and 7 to 8% in HSE06 and DD-PBE0, while HISS's scattered by 12%. For 24 of bare vacancies, the root mean square difference was 5% in HSE06 and DD-PBE0, 10% in r²SCAN and 14% in HISS.", "lab_check": "We found no measured barrier or rate that is known to be this defect's, so these values are unchecked. Models of films' anneals and transistors' drift that were built on like calculations have missed their tests against measurements.", "cell": {"atoms": "In24 Ga12 Zn36 O90", "side_Å": 12.56, "film's_density_g/cm³": 6.06}, "site": "cell 1, site 151, an O that was chosen beside its cell's widest void", "charges": [{"charge": "0", "start": {"hydrogen_is": "one H on metal and a hydroxyl", "hydrogen": [{"nearest_O_Å": 0.985, "next_O_Å": 2.54, "between_those_O_Å": 2.92, "nearest_O's_metals": "Zn at 2.06 Å (4 O), In at 2.17 Å (5 O), In at 2.50 Å (6 O)", "other_H_Å": 1.621, "Bader_charge_e": 0.55}, {"nearest_O_Å": 2.597, "its_metals": "Zn at 1.70 Å (3 O), Zn at 1.80 Å (4 O)", "other_H_Å": 1.621, "Bader_charge_e": -0.46}]}, "search": "99 relaxations at neighbouring places, 69 NEBs and 83 saddles", "ionising": "It can give electrons to the conduction band, as it becomes two hydroxyls. In r²SCAN the lowest such way found has its top 1.64 eV over the start. That is only an upper bound, and has no rate, since the band lies well over its true edge at this k-point.", "hops": [{"hop": "from one H on metal and a hydroxyl to H₂", "saddles_on_the_way": 2, "H_moves_Å": [1.21, 0.57], "film's_change": {"furthest_move": "O by 0.52 Å", "move_over_0.5_Å": "1 O", "bonds_broken": "2 In–O and 1 Ga–O", "bonds_made": "1 Ga–O and 1 Zn–O"}, "saddle": {"its_unstable_mode_moves_most": "H", "hydrogen": [{"nearest_O_Å": 1.383, "next_O_Å": 2.58, "between_those_O_Å": 2.9, "nearest_O's_metals": "Zn at 2.00 Å (4 O), In at 2.11 Å (5 O), In at 2.34 Å (6 O)", "its_metals": "Zn at 2.06 Å (4 O)", "other_H_Å": 0.912, "Bader_charge_e": 0.32}, {"nearest_O_Å": 2.295, "its_metals": "Zn at 1.93 Å (4 O), Zn at 2.14 Å (4 O)", "other_H_Å": 0.912, "Bader_charge_e": -0.36}], "atoms_within_3.5_Å_of_the_moving_H_xyz": "H 0.00 0.00 0.00; H 0.39 -0.66 -0.50; O -0.56 1.00 0.77; Zn -1.09 -0.37 -1.71; Zn 0.57 0.26 2.24; O -2.36 -1.00 -0.31; O -0.26 1.39 -2.17; O 0.25 -1.70 2.08; Zn 0.97 -2.51 0.40; In -2.47 0.43 1.47; In -0.98 2.73 -0.74; O 2.46 0.60 1.75; Zn 1.71 1.54 -2.21; Ga 2.37 2.26 0.83; Zn 3.35 -0.40 0.22; O 2.69 -2.04 -0.57; O 3.04 1.36 -0.84", "imaginary_wavenumber_cm⁻¹": 616}, "end": {"hydrogen_is": "H₂", "hydrogen": [{"nearest_O_Å": 2.184, "its_metals": "Zn at 2.16 Å (4 O)", "other_H_Å": 0.757, "Bader_charge_e": 0.01}, {"nearest_O_Å": 2.237, "other_H_Å": 0.757, "Bader_charge_e": -0.02}]}, "end_over_the_start_eV": {"r²SCAN": 0.28, "HSE06": 0.37, "DD-PBE0": 0.37, "HISS": 0.39, "HSE06, relaxed": 0.37}, "barrier_eV": {"r²SCAN": 0.48, "HSE06": 0.58, "DD-PBE0": 0.59, "HISS": 0.65, "HSE06, relaxed": 0.58}, "barrier's_range_across_methods": {"eV": 0.17, "percent_of_their_mean": 30}, "zero-point_change_eV": -0.11, "rates": {"100 °C": {"prefactor_THz": 71.0, "log10_of_the_rate_per_second": {"r²SCAN": 7.4, "HSE06": 6.1, "DD-PBE0": 5.9, "HISS": 5.1, "HSE06, relaxed": 6.0}, "range_in_decades": 2.3, "H's_rate_over_D's": 3.2}, "250 °C": {"prefactor_THz": 28.0, "log10_of_the_rate_per_second": {"r²SCAN": 8.8, "HSE06": 7.9, "DD-PBE0": 7.8, "HISS": 7.2, "HSE06, relaxed": 7.8}, "range_in_decades": 1.7, "H's_rate_over_D's": 2.3}, "400 °C": {"prefactor_THz": 17.0, "log10_of_the_rate_per_second": {"r²SCAN": 9.7, "HSE06": 8.9, "DD-PBE0": 8.8, "HISS": 8.4, "HSE06, relaxed": 8.9}, "range_in_decades": 1.3, "H's_rate_over_D's": 2.0}}}, {"hop": "the proton moves to another O", "saddles_on_the_way": 2, "at_the_highest": "a rearrangement on the way", "places_move,_whichever_atoms_take_them,_by_Å": {"the hydroxyl's O": 2.73, "the proton": 2.79, "the hydride": 0.23}, "film's_change": {"furthest_move": "O by 0.37 Å", "bonds_made": "1 Zn–O"}, "saddle": {"its_unstable_mode_moves_most": "H", "hydrogen": [{"nearest_O_Å": 0.957, "next_O_Å": 2.32, "between_those_O_Å": 3.21, "nearest_O's_metals": "Zn at 1.94 Å (4 O), In at 2.10 Å (5 O)", "other_H_Å": 2.735, "Bader_charge_e": 0.55}, {"nearest_O_Å": 2.495, "its_metals": "Zn at 1.63 Å (3 O), Zn at 1.76 Å (4 O)", "other_H_Å": 2.735, "Bader_charge_e": -0.43}], "atoms_within_3.5_Å_of_the_moving_H_xyz": "H 0.00 0.00 0.00; O -0.42 -0.53 0.68; O 1.24 1.77 -0.83; In -1.10 1.39 -1.60; Zn 0.88 -1.50 1.74; O -0.20 -0.18 -2.61; Ga 2.51 0.73 0.21; O -1.39 2.24 0.21; H 0.77 -2.41 -1.04; In -2.42 -1.12 0.91; Zn -0.55 -2.05 -1.94; Zn 0.34 2.79 0.80; O 1.62 1.76 1.75; O 2.65 -0.95 1.09; Zn 1.77 0.06 -2.77; O -2.19 -2.46 -0.84; O 3.17 -0.14 -1.46", "imaginary_wavenumber_cm⁻¹": 597}, "end": {"hydrogen_is": "one H on metal and a hydroxyl", "hydrogen": [{"nearest_O_Å": 0.999, "next_O_Å": 1.71, "between_those_O_Å": 2.55, "nearest_O's_metals": "Zn at 1.97 Å (4 O), In at 2.19 Å (6 O), In at 2.22 Å (6 O)", "other_H_Å": 4.469, "Bader_charge_e": 0.6}, {"nearest_O_Å": 2.463, "its_metals": "Zn at 1.63 Å (3 O), Zn at 1.73 Å (4 O)", "other_H_Å": 4.469, "Bader_charge_e": -0.43}]}, "end_over_the_start_eV": {"r²SCAN": -0.1, "HSE06": -0.14, "DD-PBE0": -0.14, "HISS": -0.13, "HSE06, relaxed": -0.15}, "barrier_eV": {"r²SCAN": 0.53, "HSE06": 0.51, "DD-PBE0": 0.5, "HISS": 0.49, "HSE06, relaxed": 0.51}, "barrier's_range_across_methods": {"eV": 0.04, "percent_of_their_mean": 8}, "zero-point_change_eV": -0.03, "rates": {"100 °C": {"prefactor_THz": 37.0, "log10_of_the_rate_per_second": {"r²SCAN": 6.4, "HSE06": 6.7, "DD-PBE0": 6.8, "HISS": 6.9, "HSE06, relaxed": 6.7}, "range_in_decades": 0.6, "H's_rate_over_D's": 1.4}, "250 °C": {"prefactor_THz": 37.0, "log10_of_the_rate_per_second": {"r²SCAN": 8.4, "HSE06": 8.7, "DD-PBE0": 8.7, "HISS": 8.8, "HSE06, relaxed": 8.7}, "range_in_decades": 0.4, "H's_rate_over_D's": 1.3}, "400 °C": {"prefactor_THz": 38.0, "log10_of_the_rate_per_second": {"r²SCAN": 9.6, "HSE06": 9.8, "DD-PBE0": 9.8, "HISS": 9.9, "HSE06, relaxed": 9.8}, "range_in_decades": 0.3, "H's_rate_over_D's": 1.3}}}, {"hop": "the proton moves to another O", "saddles_on_the_way": 2, "at_the_highest": "a rearrangement on the way", "places_move,_whichever_atoms_take_them,_by_Å": {"the hydroxyl's O": 2.89, "the proton": 3.12, "the hydride": 0.35}, "film's_change": {"furthest_move": "Zn by 0.87 Å", "move_over_0.5_Å": "2 Zn", "bonds_broken": "1 Zn–O", "bonds_made": "1 Zn–O"}, "saddle": {"its_unstable_mode_moves_most": "H", "hydrogen": [{"nearest_O_Å": 0.98, "next_O_Å": 2.32, "between_those_O_Å": 2.88, "nearest_O's_metals": "Zn at 1.99 Å (4 O), In at 2.11 Å (6 O)", "other_H_Å": 1.707, "Bader_charge_e": 0.54}, {"nearest_O_Å": 2.522, "its_metals": "Zn at 1.62 Å (3 O), Zn at 1.93 Å (4 O)", "other_H_Å": 1.707, "Bader_charge_e": -0.43}], "atoms_within_3.5_Å_of_the_moving_H_xyz": "H 0.00 0.00 0.00; O -0.19 0.66 -0.70; H 0.54 -1.45 0.72; Zn -0.86 -1.86 0.03; Zn 1.75 0.90 -1.07; O -0.84 0.48 2.11; In -1.20 1.99 0.59; O 2.97 0.68 0.38; O 1.07 2.68 1.07; O -0.73 -2.40 -1.86; O 1.83 -0.17 -2.61; O -2.51 -1.76 1.04; Zn 0.38 -0.44 3.30; Ga 2.25 1.55 2.05", "imaginary_wavenumber_cm⁻¹": 90}, "end": {"hydrogen_is": "one H on metal and a hydroxyl", "hydrogen": [{"nearest_O_Å": 0.979, "next_O_Å": 1.89, "between_those_O_Å": 2.82, "nearest_O's_metals": "Zn at 2.06 Å (4 O), Zn at 2.07 Å (4 O), In at 2.14 Å (6 O)", "other_H_Å": 3.497, "Bader_charge_e": 0.6}, {"nearest_O_Å": 2.385, "its_metals": "Zn at 1.61 Å (4 O), Zn at 1.73 Å (4 O)", "other_H_Å": 3.497, "Bader_charge_e": -0.42}]}, "end_over_the_start_eV": {"r²SCAN": 0.17, "HSE06": 0.17, "DD-PBE0": 0.17, "HISS": 0.18, "HSE06, relaxed": 0.16}, "barrier_eV": {"r²SCAN": 0.87, "HSE06": 0.8, "DD-PBE0": 0.8, "HISS": 0.79}, "barrier's_range_across_methods": {"eV": 0.08, "percent_of_their_mean": 10}, "zero-point_change_eV": 0.01, "rates": {"100 °C": {"prefactor_THz": 1.4, "log10_of_the_rate_per_second": {"r²SCAN": 0.4, "HSE06": 1.3, "DD-PBE0": 1.3, "HISS": 1.5}, "range_in_decades": 1.1, "H's_rate_over_D's": 1.0}, "250 °C": {"prefactor_THz": 1.6, "log10_of_the_rate_per_second": {"r²SCAN": 3.8, "HSE06": 4.5, "DD-PBE0": 4.5, "HISS": 4.6}, "range_in_decades": 0.8, "H's_rate_over_D's": 1.0}, "400 °C": {"prefactor_THz": 1.7, "log10_of_the_rate_per_second": {"r²SCAN": 5.7, "HSE06": 6.2, "DD-PBE0": 6.2, "HISS": 6.4}, "range_in_decades": 0.6, "H's_rate_over_D's": 1.0}}, "notes": ["At the saddle, a run in relaxed HSE06 failed."]}]}], "note_on_the_runs": "A run of rough relaxations has up to four, with the time of all and the steps of the longest.", "run_times": ["rough r²SCAN relaxations of a search, in our DFT code, 18 runs (164 atoms): 60 to 421 s each on 8 vCPUs (AMD EPYC).", "rough r²SCAN bands, with their saddles and descents, in our DFT code, 62 runs (164 atoms): 103 to 2,551 s each on 8 vCPUs (AMD EPYC, Intel Xeon).", "rough r²SCAN relaxations of a search, in our DFT code, 9 runs (164 atoms): 198 to 1,001 s each on 4 vCPUs (AMD EPYC, Intel Xeon).", "rough r²SCAN bands, with their saddles and descents, in our DFT code, 7 runs (164 atoms): 475 to 2,859 s each on 4 vCPUs (AMD EPYC).", "r²SCAN saddle search and single point, in our DFT code, 4 runs (164 atoms): 195 to 1,477 s each on 8 vCPUs (AMD EPYC, Intel Xeon).", "single points in HSE06, DD-PBE0, HISS, with the search for lower states, in our DFT code, 6 runs (164 atoms): 41 to 56 s each on one H100.", "HSE06 saddle search and single point, in our DFT code, 2 runs (164 atoms): 29 to 31 s each on one H100.", "r²SCAN relaxation and single point, in our DFT code, 3 runs (164 atoms): 277 to 560 s each on 8 vCPUs (Intel Xeon).", "HSE06 relaxation and single point, in our DFT code, 3 runs (164 atoms): 23 to 28 s each on one H100.", "the whole cell's rough r²SCAN force constants, by finite differences, in our DFT code, 4 runs (164 atoms): 177 to 225 s each on one H100."]}